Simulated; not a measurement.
{"formula": "Rb3Tl3PtO8", "space_group": "R-3m", "property": "effective masses", "method": {"name": "r²SCAN without spin–orbit coupling or phonons, as the bare bands' conductivity masses, averaged over each edge's carriers at 300 K", "program": "The DFT code and BoltzTraP2 26.3.1", "known_error": "In our tests against HSE06 with spin–orbit coupling, r²SCAN's mean masses were 8% off for the electrons of 12 semiconductors and 13% off for the holes of nine, which were mostly too light."}, "notes": ["A carrier's mass is the harmonic mean over directions.", "The distance to the next band is the least at one k-point, among the states within 0.1 eV of the edge.", "Spin–orbit coupling on its heavy atoms can change the masses markedly.", "Coordinates of k are in the reciprocal axes of the conventional cell.", "The remaining notes are on the crystal's structure and ground state.", "In our tests on compounds of Rh, Ir, Pd, Pt or Au with oxygen or a halogen, the gap in r²SCAN was typically 30 to 50% narrower than HSE06's, which may itself be too wide.", "With spin–orbit coupling a gap in r²SCAN is usually too narrow, so it needn't be nearer the real one than the gap without."], "values": {"electron_mass_mₑ": 0.54, "electron_masses_by_direction_mₑ": {"in the ab plane": 0.55, "along c": 0.52}, "electron_density_of_states_mass_mₑ": 0.52, "effective_density_of_conduction_states_at_300_K_per_cm3": 9.5e+18, "conduction_bottom_at": "Γ", "distance_to_the_next_conduction_band_eV": 1.61, "hole_mass_mₑ": 2.0, "hole_masses_by_direction_mₑ": {"in the ab plane": 1.5, "along c": 5.9}, "hole_density_of_states_mass_mₑ": 3.3, "effective_density_of_valence_states_at_300_K_per_cm3": 1.5e+20, "valence_top_at": "zone-boundary point k = (0, 0, 1.5)", "distance_to_the_next_valence_band_eV": 0.0}, "structure": {"cell": {"a": 6.792, "c": 19.375}, "sites": [["Rb", "9d", 0.5, 0, 0.5], ["Tl", "9e", 0.5, 0, 0], ["Pt", "3a", 0, 0, 0], ["O", "6c", 0, 0, 0.2724], ["O", "18h", 0.1473, 0.8527, 0.055]], "relaxed_in": "r²SCAN", "starting_structure": "a guess, made by putting other elements into another crystal's structure, and relaxing or resizing it with learned potentials"}, "ground_state": {"method": "r²SCAN", "program": "dft", "energy_above_hull_meV_per_atom": 1, "magnetic_order": "none"}, "notes_on_the_results": {"notes": ["Two bands meet at the valence top, to within 5 meV."]}, "run_times": {"this_property": ["r²SCAN single point with band energies (15 atoms, 50 k-points, bands at 32 k-points): 12 s on 4 vCPUs (AMD EPYC).", "r²SCAN single point with band energies, 4 runs (15 atoms, 50 k-points): from 8 s (bands at 134 k-points) to 13 s (bands at 320 k-points) on 16 vCPUs (AMD EPYC), summing to 46 s.", "BoltzTraP2, band interpolation and Boltzmann transport (15 atoms, 4 bands, 235 irreducible k-points): 5 s on 4 vCPUs (Intel Xeon).", "Together these used 13 vCPU-minutes."]}}